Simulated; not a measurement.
{"formula": "Fr2AgIrF6", "space_group": "Fm-3m", "property": "orbital make-up of the electronic states", "method": {"name": "r²SCAN, with Löwdin's projections of the states", "program": "our DFT code", "known_error": "In our tests on 61 crystals, our DFT code and VASP agreed within 0.05 eV on a centre and 1 point on a share nine times in ten, but another choice of orbitals often changes a share by 10 to 60% of itself, and typically moves a centre by 0.1 eV, or by 0.3 for an early metal's d and 0.7 for a metal's p."}, "notes": ["Our DFT code projects the states on free atoms' orbitals, made orthogonal by Löwdin's method, and our own script averages over energy, so counts and shares are approximate.", "A shell's centre is the mean energy of the middle 80% of its filled states, over all its element's atoms, and its marks are the means around their 10% and 90% points. Its count includes its share of the bonds, so a formally empty shell has one too.", "What a shell has below the lowest energy that is counted, as in the 2s bands of N, O and F, is left out, so its count can be short.", "Energies are from the valence-band top, and states are counted down to −12 eV. A shell may have gaps between its marks, so its centre is a mean and needn't be a level. Weight in a distant band can pull a mark far out, and the centre too.", "The shares of the highest filled and the lowest empty state are means over any states that are degenerate with them. Those within 0.3 eV can differ, since a flatter band nearby can outweigh that state.", "These states are calculated without spin–orbit coupling, which would split Ir 5d.", "The remaining notes are on the crystal's structure and ground state.", "Nearly all the compounds of Fr from which the hull is built are copies of like elements' compounds, so a missing competing phase is likelier than usual.", "r²SCAN puts Cu's and Ag's filled d levels too high, so such a compound's gap is typically 1 to 2 eV too narrow, and can close.", "With spin–orbit coupling a gap in r²SCAN is usually too narrow, so it needn't be nearer the real one than the gap without."], "caution": "Some of these results are doubtful; see the notes after them.", "values": {"filled_shells": {"Ag 4d": {"electrons_per_atom": 9.9, "centre_eV": -2.28, "lower_mark_eV": -3.8, "upper_mark_eV": -1.8}, "Ir 5d": {"electrons_per_atom": 7.0, "centre_eV": -1.65, "lower_mark_eV": -6.6, "upper_mark_eV": 0.0}, "F 2p": {"electrons_per_atom": 5.7, "centre_eV": -4.76, "lower_mark_eV": -6.7, "upper_mark_eV": -3.0}}, "shares_within_0.3_eV_of_the_valence_band_top_percent": {"Ir 5d": 76, "F 2p": 23, "Ag 4d": 1, "the rest": 1}, "shares_within_0.3_eV_of_the_conduction_band_bottom_percent": {"Ir 5d": 48, "F 2p": 8, "the rest": 44}, "shares_of_the_highest_filled_state_percent": {"Ir 5d": 73, "F 2p": 25, "Ag 4d": 2, "the rest": 1}, "shares_of_the_lowest_empty_state_percent": {"Ir 5d": 48, "F 2p": 6, "the rest": 47}}, "structure": {"cell": {"a": 8.99}, "sites": [["Fr", "8c", 0.25, 0.25, 0.25], ["Ag", "4a", 0, 0, 0], ["Ir", "4b", 0.5, 0.5, 0.5], ["F", "24e", 0.2738, 0, 0]], "relaxed_in": "r²SCAN", "starting_structure": "a guess, made by putting other elements into another crystal's structure, with its cell estimated from like compounds, by learned potentials and a fit to DFT's volumes"}, "ground_state": {"method": "r²SCAN", "program": "our DFT code", "energy_above_hull_meV_per_atom": 42, "magnetic_order": "none"}, "notes_on_the_results": {"notes": ["The rest of the states lies in shells that aren't named, such as most elements' outer s, or in no orbital, as between the atoms. At the conduction-band bottom it is so large that the named shells are a poor description. Most metals' empty p shells aren't projected on, so their neighbours' counts and shares take in part of that weight."]}, "run_times": {"this_property": ["Our DFT code, r²SCAN single point with density of states (10 atoms, 5×5×5 k-mesh, 11×11×11 k-mesh for the density of states): 4 s on 16 vCPUs (AMD EPYC)."]}}